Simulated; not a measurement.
{"property": "energy of slip along a plane", "host": "GaP", "host_structure": "zinc-blende", "slip": "slip by 1/6[1 1 -2] on (1 1 1), in the glide set", "condition": "−2% of biaxial strain", "series": ["The slip by 1/6[1 1 -2] on (1 1 1), in the glide set in zinc-blende GaP, by biaxial strain"], "definition": "It's the generalised stacking-fault energy: the excess over the perfect crystal, for each unit of area, as the crystal above a plane slips on that below. Its highest value is the unstable fault energy, and isn't a dislocation's Peierls barrier. On the straight path the atoms and the cell relax only along the normal. No atom relaxes along the vector, and the plane keeps its smallest cell, so a lower route may exist. The strain lies in the fault's plane, and the crystal is free along the normal.", "method": "r²SCAN, with plane waves and PAW, in a leaning periodic cell of 14 atoms with no vacuum, and one slip plane in its 22 Å. The learned potential PET-MAD mapped 99 shifts, up to 0.8 Å to either side of the straight path, in the unstrained neutral crystal. It found no route over 4% lower, and r²SCAN's top fell by under 2% when it was shaken and freed sideways. The plane waves faded out smoothly about a cutoff of 360 eV, with Gaussian smearing of 0.05 eV, and energies are taken to zero width. It was relaxed on 7×7×1 (generalised) k-points, and its energy is on 12×12×1 (generalised). The DFT code's search for lower electronic states ran on each final structure, and included magnetic ones. HSE06, PBEsol and LDA repeated the highest points and the end as single points on r²SCAN's structures, at 300, 300 and 300 eV. The structures were scaled by 0.998 for PBEsol and 0.989 for LDA, which brings the pure host to that functional's own volume. HSE06 took the coarser mesh, and its energies add r²SCAN's change from that to the finer one. There is no spin–orbit coupling, and no vibration or temperature. Neighbours are listed out to 2.88 Å, or to 1.22 times the nearest one's distance if that is more.", "known_errors": "The energy of slip hasn't been checked against measurements. Cells half as long again moved six curves' tops by 0.3% on average. A search on a wider grid, with about four times the points, found no lower unbroken path for any of 20 curves drawn at random. The effect of strain or of carriers hasn't been checked against measurements.", "geometry_r2SCAN": {"vector_in_the_printed_cells_ang": [1.889, 1.091, 0.0], "its_length_ang": 2.181, "gap_between_the_atomic_planes_ang": 0.819}, "straight_path": {"highest_energy_mJ_per_m2": {"r2SCAN": 1554, "HSE06": 1562, "PBEsol": 1516, "LDA": 1585}, "agreement": "The methods agree on the sign. They span 69, or 4% of their mean size.", "its_share_of_the_vector": 0.5, "steepest_slope_r2SCAN_GPa": 23.56, "curve_r2SCAN": {"share_of_the_vector": [0.1, 0.2, 0.3, 0.4, 0.5, 0.6, 0.7, 0.8, 0.9, 1.0], "energy_mJ_per_m2": [255, 750, 1191, 1464, 1554, 1468, 1201, 768, 281, 30.2], "restoring_stress_GPa": [20.18, 22.93, 16.73, 8.26, 0.09, -8.06, -16.41, -22.53, -19.82, 0.0], "expansion_along_the_normal_ang": [0.04, 0.11, 0.18, 0.22, 0.24, 0.22, 0.18, 0.12, 0.06, 0.03], "gap_on_the_mesh_eV": [1.35, 0.78, 0.45, 0.32, 0.31, 0.37, 0.54, 0.86, 1.36, 1.73], "shortest_distance_across_the_plane_ang": ["P–Ga 2.25", "P–Ga 2.22", "P–Ga 2.20", "P–Ga 2.20", "P–Ga 2.20", "P–Ga 2.20", "P–Ga 2.20", "P–Ga 2.22", "P–Ga 2.26", "P–Ga 2.33"]}, "at_the_highest_point_r2SCAN": {"on_the_coarser_mesh_mJ_per_m2": 1573, "nearest_inequivalent_atoms": [{"element": "P", "height_ang": -3.71, "neighbours_ang": "3 Ga at 2.331, 1 Ga at 2.350", "bader_charge_e": -0.92}, {"element": "Ga", "height_ang": -2.88, "neighbours_ang": "1 P at 2.325, 3 P at 2.331", "bader_charge_e": 0.95}, {"element": "P", "height_ang": -0.56, "neighbours_ang": "2 Ga at 2.195, 1 Ga at 2.325", "bader_charge_e": -0.94}, {"element": "Ga", "height_ang": 0.56, "neighbours_ang": "2 P at 2.195, 1 P at 2.326", "bader_charge_e": 0.89}, {"element": "P", "height_ang": 2.89, "neighbours_ang": "1 Ga at 2.326, 3 Ga at 2.332", "bader_charge_e": -0.92}, {"element": "Ga", "height_ang": 3.71, "neighbours_ang": "3 P at 2.332, 1 P at 2.349", "bader_charge_e": 0.93}], "cell_ang": [[3.778, 0.0, 0.0], [1.889, 3.272, 0.0], [-0.945, 1.636, 22.467]], "atoms_ang": ["Ga 1.889 1.091 0.341", "P 1.889 1.091 2.691", "Ga 3.778 2.181 3.517", "P 3.778 2.181 5.867", "Ga 1.889 3.272 6.688", "P 1.889 3.272 9.013", "Ga 2.834 1.636 10.132", "P 2.834 1.636 12.458", "Ga 0.945 2.727 13.282", "P 0.945 2.727 15.631", "Ga 2.834 3.817 16.458", "P 2.834 3.817 18.807", "Ga 2.834 1.636 19.633", "P 2.834 1.636 21.983"]}}, "energy_at_the_straight_path's_end_mJ_per_m2": {"r2SCAN": 30.2, "PBEsol": 21.9, "LDA": 22.6}, "perfect_crystal_r2SCAN": {"space_group": "F-43m (216)", "unstrained_cell_to_which_the_indices_refer": {"a_ang": 5.452, "b_ang": 5.452, "c_ang": 5.452, "alpha": 90.0, "beta": 90.0, "gamma": 90.0}, "bulk_modulus_at_fixed_shape_and_sites_GPa": 88, "unstrained_gap_eV": 1.85, "stress_xx_yy_zz_GPa_tension_positive": [-4.5, -4.5, 0.0], "atoms": [{"element": "Ga", "neighbours_ang": "3 P at 2.330, 1 P at 2.356", "bader_charge_e": 0.92}, {"element": "P", "neighbours_ang": "3 Ga at 2.330, 1 Ga at 2.356", "bader_charge_e": -0.92}]}, "run_times": ["r²SCAN relaxation of the perfect crystal, in the DFT code (2 atoms): 7 s on 8 vCPUs (AMD EPYC).", "a search of paths of slip on the learned potential PET-MAD (8 atoms): 19 s on 16 vCPUs (AMD EPYC).", "r²SCAN single points of the perfect crystal, in the DFT code (14 atoms): 71 s on 8 vCPUs (Intel Xeon).", "r²SCAN relaxations and single points along a slip, in the DFT code, 2 runs (14 atoms): 43 to 357 s each on 16 vCPUs (Intel Xeon, Intel Xeon 6975P-C).", "HSE06 single points on r²SCAN's structures, in the DFT code (14 atoms): 129 s on 16 vCPUs (Intel Xeon Platinum 8488C).", "PBEsol search for the perfect crystal's volume, in the DFT code (2 atoms): 5 s on 8 vCPUs (AMD EPYC).", "PBEsol single points on r²SCAN's structures, in the DFT code (14 atoms): 91 s on 16 vCPUs (Intel Xeon).", "LDA search for the perfect crystal's volume, in the DFT code (2 atoms): 5 s on 8 vCPUs (AMD EPYC).", "LDA single points on r²SCAN's structures, in the DFT code (14 atoms): 67 s on 16 vCPUs (Intel Xeon)."]}